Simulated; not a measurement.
{"formula": "NiAlCr4S8", "space_group": "F-43m", "property": "effective masses", "method": {"name": "r²SCAN without spin–orbit coupling or phonons, as the bare bands' conductivity masses, averaged over each edge's carriers at 300 K", "program": "The DFT code and BoltzTraP2 26.3.1", "known_error": "We have no test on magnets or on bands as narrow as its holes', whose masses depend strongly on the functional, and whose real carriers often hop as small polarons."}, "notes": ["The distance to the next band is the least at one k-point, among the states within 0.1 eV of the edge.", "The masses are averaged over magnetic domains.", "The moments are held in their order, which a real crystal may have lost at 300 K. Another order, even of nearly the same energy, can halve or double a heavy mass.", "The remaining notes are on the crystal's structure and ground state.", "r²SCAN's large moments can open a gap in a chalcogenide or pnictide of Fe, Co or Ni that is really a metal, as FeSe is, though a real gap may also be over twice as wide.", "r²SCAN can choose the wrong magnetic order, or give one to a crystal that really has none."], "caution": "Some of these results are doubtful; see the notes after them.", "structure": {"cell": {"a": 9.886}, "sites": [["Ni", "4a", 0, 0, 0], ["Al", "4c", 0.25, 0.25, 0.25], ["Cr", "16e", 0.6303, 0.6303, 0.6303], ["S", "16e", 0.3828, 0.3828, 0.3828], ["S", "16e", 0.8699, 0.8699, 0.8699]], "relaxed_in": "r²SCAN", "starting_structure": "a guess, made by putting other elements into another crystal's structure, and relaxing or resizing it with learned potentials"}, "values": {"electron_mass_mₑ": 2.1, "electron_density_of_states_mass_mₑ": 2.0, "effective_density_of_conduction_states_at_300_K_per_cm3": 7.1e+19, "distance_to_the_next_conduction_band_of_its_spin_eV": 0.15, "hole_mass_mₑ": 5.5, "hole_density_of_states_mass_mₑ": 10, "effective_density_of_valence_states_at_300_K_per_cm3": 8.2e+20, "distance_to_the_next_valence_band_of_its_spin_eV": 0.0}, "ground_state": {"method": "r²SCAN", "program": "dft", "energy_above_hull_meV_per_atom": 0, "magnetic_order": "antiferromagnetic"}, "notes_on_the_results": {"notes": ["Two bands of one spin meet at the valence top.", "The gap of these bands, 0.77 eV, is well under HSE06's, 1.76, but HSE06 can overstate the gaps of such compounds, so either may be the nearer.", "The magnetic cell is twice as large as the crystal's primitive cell. That folds the bands, so the next band can be the same one, brought from another wavevector.", "The remaining notes are on the crystal's structure and ground state.", "In its magnetic order, a distortion strains the crystal by up to 1.9% and shifts atoms by up to 0.08 Å, which is averaged out in the structure that is given."]}, "run_times": {"this_property": ["r²SCAN single point with band energies, 5 runs (28 atoms, 96 k-points, spin-polarised): from 32 s (bands at 20 k-points) to 3.7 min (bands at 320 k-points) on 16 vCPUs (AMD EPYC), summing to 12 min.", "BoltzTraP2, band interpolation and Boltzmann transport (28 atoms, 18 bands, 252 irreducible k-points): 4 s on 4 vCPUs (AMD EPYC).", "Together these used 3.2 vCPU-hours."]}}